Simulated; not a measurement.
{"formula": "RaLuSi4N7", "space_group": "P6_3mc", "property": "orbital make-up of the electronic states", "method": {"name": "r²SCAN, with Löwdin's projections of the states", "program": "our DFT code", "known_error": "In our tests on 61 crystals, our DFT code and VASP agreed within 0.05 eV on a centre and 1 point on a share nine times in ten, but another choice of orbitals often changes a share by 10 to 60% of itself, and typically moves a centre by 0.1 eV, or by 0.3 for an early metal's d and 0.7 for a metal's p."}, "notes": ["Our DFT code projects the states on free atoms' orbitals, made orthogonal by Löwdin's method, and our own script averages over energy, so counts and shares are approximate.", "A shell's centre is the mean energy of the middle 80% of its filled states, over all its element's atoms, and its marks are the means around their 10% and 90% points. Its count includes its share of the bonds, so a formally empty shell has one too.", "What a shell has below the lowest energy that is counted, as in the 2s bands of N, O and F, is left out, so its count can be short.", "Energies are from the valence-band top, and states are counted down to −12 eV. A shell may have gaps between its marks, so its centre is a mean and needn't be a level. Weight in a distant band can pull a mark far out, and the centre too.", "The shares of the highest filled and the lowest empty state are means over any states that are degenerate with them. Those within 0.3 eV can differ, since a flatter band nearby can outweigh that state.", "The empty d shell of Ra is projected on for the shares, and not for the counts.", "The d shells of Ra and Lu are wide enough to take in part of the neighbours' states, so their weight in the filled states can be too high.", "r²SCAN puts Lu's filled 4f levels too high, so their centre is too shallow.", "These states are calculated without spin–orbit coupling, which would split Lu 4f.", "The remaining notes are on the crystal's structure and ground state.", "Nearly all the compounds of Ra from which the hull is built are copies of like elements' compounds, so a missing competing phase is likelier than usual.", "The gap in r²SCAN is typically 20 to 30% too narrow, by our tests."], "caution": "Some of these results are doubtful; see the notes after them.", "structure": {"cell": {"a": 6.047, "c": 9.846}, "sites": [["Ra", "2b", "1/3", "2/3", 0], ["Lu", "2b", "1/3", "2/3", 0.3743], ["Si", "2a", 0, 0, 0.4522], ["Si", "6c", 0.1744, 0.8256, 0.6844], ["N", "2a", 0, 0, 0.2606], ["N", "6c", 0.1537, 0.8463, 0.5112], ["N", "6c", 0.4885, 0.5115, 0.7382]], "relaxed_in": "r²SCAN", "starting_structure": "a guess, made by putting other elements into another crystal's structure, with its cell estimated from like compounds, by learned potentials and a fit to DFT's volumes"}, "values": {"filled_shells": {"Lu 5d": {"electrons_per_atom": 1.4, "centre_eV": -3.15, "lower_mark_eV": -7.3, "upper_mark_eV": -0.8}, "Lu 4f": {"electrons_per_atom": 14.0, "centre_eV": -2.55, "lower_mark_eV": -2.8, "upper_mark_eV": -2.1}, "Si 3p": {"electrons_per_atom": 1.1, "centre_eV": -4.85, "lower_mark_eV": -7.7, "upper_mark_eV": -2.5}, "N 2p": {"electrons_per_atom": 4.5, "centre_eV": -3.18, "lower_mark_eV": -7.0, "upper_mark_eV": -0.7}}, "shares_within_0.3_eV_of_the_valence_band_top_percent": {"N 2p": 90, "Ra 6d": 2, "Lu 5d": 2, "Si 3p": 1, "Lu 4f": 1, "the rest": 3}, "shares_within_0.3_eV_of_the_conduction_band_bottom_percent": {"Si 3p": 26, "Lu 5d": 10, "N 2p": 7, "Ra 6d": 5, "the rest": 52}, "shares_of_the_highest_filled_state_percent": {"N 2p": 92, "Si 3p": 1, "Ra 6d": 1, "Lu 5d": 1, "Lu 4f": 1, "the rest": 3}, "shares_of_the_lowest_empty_state_percent": {"Si 3p": 23, "Lu 5d": 9, "N 2p": 4, "Ra 6d": 1, "the rest": 63}}, "ground_state": {"method": "r²SCAN", "program": "our DFT code", "energy_above_hull_meV_per_atom": 0, "magnetic_order": "none"}, "notes_on_the_results": {"notes": ["The rest of the states lies in shells that aren't named, such as most elements' outer s, or in no orbital, as between the atoms. At the conduction-band bottom it is so large that the named shells are a poor description. Most metals' empty p shells aren't projected on, so their neighbours' counts and shares take in part of that weight."]}, "run_times": {"this_property": ["Our DFT code, r²SCAN single point with density of states, 2 runs (26 atoms, 75 k-points, 726-point k-mesh for the density of states): 39 to 89 s each on 16 vCPUs.", "Of these, the runs added for the analysis of the shells (methods run: r²SCAN) used 24 vCPU-minutes.", "Of these, the runs added for the analysis of the band edges (methods run: r²SCAN) used 10 vCPU-minutes.", "A calculation may also rest on runs that weren't added for it."]}}